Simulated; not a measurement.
{"material": "P4/mmm Ca₃BN₃(110) on Pnma BaCu₂S₂(100)", "family": "junctions of semiconductors and insulators", "design": {"substrate": "BaCu2S2", "film": "Ca3BN3", "fit": 1}, "method": "One abrupt interface between two stoichiometric slabs in vacuum, at 0 K, with the film strained to the substrate. Indices are on the axes of each space group's standard setting. Each crystal was relaxed beforehand in r²SCAN+rVV10 in VASP. The learned potential PET-MAD ranked its faces and endings, and with D3 chose the arrangement, and but for magnetic metals and some other magnets set the film's thinning and inner displacements and each slab's far face, which DFT holds as they are. r²SCAN+rVV10 in our DFT code (PAW, 480 eV, dipole correction) relaxed up to 6 Å on each side of the interface, and the same atoms of each slab alone, for up to three pairs of endings. The values are those of the pair with the highest work of separation less the cost of its two cuts, which is the potential's less what the bare slabs gain in DFT. Band edges are those of the unstrained bulk crystals in HSE06, plus any spin–orbit shift from r²SCAN in VASP, lined up by the atoms' potentials in each slab's middle, and followed to the interface along any field there.", "check_against_measurements": {"summary": "The valence offsets were compared with published measurements on 103 pairs, whatever face was measured, and the conduction offsets on 40, many of them derived from measured gaps. They were 0.91 and 0.93 eV off (root mean square). Half of the valence offsets were within 0.38 eV, but 19 missed by over 1 eV, and the worst by 3.9 eV. Sorted afterwards, those with a face that is said to be made neutral by a partly filled plane, or with a warning of a field, did no better than predicting no change, and those with a gap of over 6 eV were about 1.2 eV off. The work and the dipole are unchecked. About a fifth of the library was added after this comparison: most of its magnets, ordered alloys and semimetals, every crystal of over 24 atoms, and those with Pr, Nd or a noble gas.", "properties": {"valence offset": {"bar": "missed, with a mean error in a change of 0.92 eV, against a bar of 0.35 and 1.76 for predicting no change", "least_change_taken_as_resolved": "0.95 eV"}, "conduction offset": {"bar": "missed, with a mean error in a change of 0.70 eV, against a bar of 0.35 and 1.42 for predicting no change", "least_change_taken_as_resolved": "0.95 eV"}}}, "warnings": ["Nothing tests how far the two crystals would react in time, or whether this interface could be grown. Other faces, endings or oxygen contents can give very different values."], "caution": "Some of these results are doubtful; see the notes after them.", "substrate": {"formula": "BaCu2S2", "space_group": "Pnma", "lattice_lengths_A": [9.189, 4.003, 10.32], "face": "(100)", "cells_in_the_ending": 1, "outer_planes_before_relaxing": "Cu₂, S at 0.6 Å, S at 0.9 Å, Cu₂ at 1.4 Å", "on_the_relaxed_bare_face": "each element's outermost atom lies at a depth of 0.0 Å for Cu, 0.3 Å for S and 2.8 Å for Ba", "hse06_gap_eV": 2.03, "r2scan_rvv10_gap_without_spin_orbit_coupling_eV": 1.29, "spin_orbit_coupling_included": true, "bare_ionisation_energy_eV": 5.52, "bare_electron_affinity_eV": 3.49}, "film": {"formula": "Ca3BN3", "space_group": "P4/mmm", "lattice_lengths_A": [3.545, 3.545, 8.099], "face": "(110)", "cells_in_the_ending": 1, "outer_planes_before_relaxing": "Ca₃BN₃, Ca₃BN₃ at 2.5 Å", "on_the_relaxed_bare_face": "each element's outermost atom lies at a depth of 0.0 Å for Ca, 0.0 Å for B and 0.1 Å for N", "note": "The lattice lengths are the unstrained crystal's, and the bare levels the strained film's.", "hse06_gap_eV": 1.29, "r2scan_rvv10_gap_without_spin_orbit_coupling_eV": 0.79, "spin_orbit_coupling_included": false, "bare_ionisation_energy_eV": 2.99, "bare_electron_affinity_eV": 1.7}, "fit": "2 cells of Ca₃BN₃(110) on 2 of BaCu₂S₂(100), with [001] along [010], in 82.6 Å² and 226 atoms; the film is strained by +2.9% and −1.1% in the plane and −0.2% along its normal", "values": {"valence_offset_eV": 0.33, "conduction_offset_eV": -0.41, "work_of_separation_J_per_m2": 1.55, "shortest_distance_across_A": 1.94, "interface_dipole_eV": -2.2, "alignment": "straddling (type I), with the lower conduction edge in Ca₃BN₃ and the higher valence edge in Ca₃BN₃"}, "standard_errors": {}, "definitions": {"valence_offset_eV": "The film's valence edge less the substrate's.", "conduction_offset_eV": "The film's conduction edge less the substrate's.", "work_of_separation_J_per_m2": "The energy to part the interface into two relaxed slabs, with the film still strained.", "shortest_distance_across_A": "The shortest distance between an atom of the substrate and one of the film.", "interface_dipole_eV": "How far joining raises the film's levels against the substrate's, from where a common vacuum level puts them."}, "search": ["the learned potential PET-MAD, with D3's dispersion, relaxed 30 placings of 3 pairs of endings, and has a work of separation of 1.64 J/m² for this one", "BaCu₂S₂ ends, before relaxing and in one cell of its face, in Cu₂, S at 0.6 Å, S at 0.9 Å, Cu₂ at 1.4 Å", "Ca₃BN₃ ends, before relaxing and in one cell of its face, in Ca₃BN₃, Ca₃BN₃ at 2.5 Å"], "other_endings": ["in the same DFT with BaCu₂S₂ ending in S, Ba₂ at 0.9 Å, S at 1.7 Å, Cu₂ at 2.5 Å, which ranks 0.81 J/m² behind: valence offset +0.82 eV, conduction offset +0.08 eV, dipole +0.03 eV and work of separation 0.74 J/m², with a bare ionisation energy of 3.78 eV for BaCu₂S₂ and Ca–S nearest across (its joined cell's furthest atom, of N, moved 0.51 Å)", "in the same DFT with BaCu₂S₂ ending in Ba, S at 0.8 Å, Cu₂ at 1.6 Å, S at 2.0 Å (the cut goes through a plane of Ba₂, and leaves it partly filled, with Ba), which ranks 0.85 J/m² behind: valence offset +0.41 eV, conduction offset −0.33 eV, dipole −0.07 eV and work of separation 0.70 J/m², with a bare ionisation energy of 3.47 eV for BaCu₂S₂ and N–Cu nearest across (its joined cell's furthest atom, of Cu, moved 1.90 Å; less sure, for a rearranged joined cell)"], "bonding": "shortest distance across 1.94 Å (N–Cu, the film's atom first); contacts within 1.17 times their covalent radii and 0.7 Å of both atoms' shortest: N–Cu 7.3 per nm² at 1.94–2.14 Å, B–Cu 2.4 per nm² at 2.46–2.47 Å, Ca–S 4.8 per nm² at 2.76–3.20 Å, Ca–Cu 1.2 per nm² at 3.51 Å", "structure": {"cell_A": [[8.006, 0.0, 0.0], [0.0, 10.32, 0.0], [0.0, 0.0, 57.6]], "symbols": "S Ba Ba S Cu Cu S S Cu Cu S Ba Ba S Cu Cu S S Cu Cu S Ba Ba S Cu Cu S S Cu Cu S Ba Ba S Cu Cu S S Cu Cu S Ba Ba S Cu Cu S S Cu Cu S Ba Ba S Cu Cu S S Cu Cu S Ba Ba S Cu Cu S S Cu Cu S Ba Ba S Cu Cu S S Cu Cu S Ba Ba S Cu Cu S S Cu Cu S Ba Ba S Cu Cu S S Cu Cu Ca Ca Ca B N N N Ca Ca Ca B N N N Ca Ca Ca B N N N Ca Ca Ca B N N N Ca Ca Ca B N N N Ca Ca Ca B N N N Ca Ca Ca B N N N Ca Ca Ca B N N N Ca Ca Ca B N N N Ca Ca Ca B N N N Ca Ca Ca B N N N Ca Ca Ca B N N N Ca Ca Ca B N N N Ca Ca Ca B N N N Ca Ca Ca B N N N Ca Ca Ca B N N N Ca Ca Ca B N N N Ca Ca Ca B N N N", "substrate_atoms": 100, "positions_from_the_learned_potential_A": [[3.0, 4.75, 6.81], [1.0, 6.8, 7.5], [3.0, 1.93, 7.83], [1.0, 9.92, 8.36], [2.99, 4.75, 9.12], [3.0, 9.12, 9.27], [1.0, 3.42, 9.8], [3.0, 6.9, 10.08], [1.0, 1.11, 10.41], [0.99, 5.64, 10.68], [3.0, 0.4, 11.34], [1.0, 8.5, 12.09], [3.0, 3.33, 12.28], [1.0, 5.58, 13.05], [3.0, 0.45, 13.74], [3.0, 6.32, 13.98], [1.0, 1.73, 14.31], [3.0, 8.59, 14.67], [1.0, 4.0, 15.0], [1.0, 9.87, 15.24], [3.0, 4.74, 15.93], [1.0, 6.99, 16.7], [3.0, 1.83, 16.88], [1.0, 9.9, 17.64], [3.0, 4.71, 18.33], [3.0, 9.16, 18.57], [1.0, 3.43, 18.91], [3.0, 6.89, 19.26], [1.0, 1.16, 19.6], [1.0, 5.61, 19.84], [3.0, 0.42, 20.53], [1.0, 8.49, 21.29], [3.0, 3.33, 21.47], [1.0, 5.58, 22.23], [3.0, 0.45, 22.92], [3.0, 6.32, 23.17], [1.0, 1.73, 23.5], [3.0, 8.59, 23.86], [1.01, 3.93, 24.23], [0.98, 9.88, 24.49], [2.99, 4.73, 25.13], [0.91, 6.91, 25.87], [3.04, 1.77, 25.97], [1.0, 9.91, 26.97], [3.01, 4.59, 27.55], [3.03, 9.24, 27.66], [1.07, 3.23, 28.09], [2.92, 7.0, 28.21], [1.38, 0.93, 28.74], [1.04, 5.61, 28.87], [7.0, 4.75, 6.81], [5.0, 6.8, 7.5], [7.01, 1.93, 7.83], [5.0, 9.92, 8.36], [6.99, 4.75, 9.12], [7.0, 9.12, 9.27], [5.01, 3.42, 9.8], [7.0, 6.9, 10.08], [5.0, 1.11, 10.41], [4.99, 5.64, 10.68], [7.0, 0.4, 11.34], [5.0, 8.5, 12.09], [7.01, 3.33, 12.28], [5.0, 5.58, 13.05], [7.01, 0.45, 13.74], [7.01, 6.32, 13.98], [5.0, 1.73, 14.31], [7.01, 8.59, 14.67], [5.0, 4.0, 15.0], [5.0, 9.87, 15.24], [7.01, 4.74, 15.93], [5.0, 6.99, 16.7], [7.01, 1.83, 16.88], [5.0, 9.9, 17.64], [7.01, 4.71, 18.33], [7.01, 9.16, 18.57], [5.0, 3.43, 18.91], [7.01, 6.89, 19.26], [5.0, 1.16, 19.6], [5.0, 5.61, 19.84], [7.01, 0.42, 20.53], [5.0, 8.49, 21.29], [7.01, 3.33, 21.47], [5.0, 5.58, 22.23], [7.01, 0.45, 22.92], [7.01, 6.32, 23.17], [5.0, 1.73, 23.5], [7.01, 8.59, 23.86], [4.96, 3.96, 24.2], [5.01, 9.78, 24.18], [6.99, 4.7, 24.94], [5.04, 6.93, 25.87], [6.98, 1.87, 26.16], [5.17, 9.8, 27.34], [6.92, 3.44, 29.04], [6.54, 8.63, 28.81], [4.82, 3.19, 28.09], [6.96, 6.41, 28.23], [4.47, 0.97, 28.85], [4.82, 5.84, 28.92], [6.89, 0.69, 50.66], [1.06, 3.27, 50.79], [4.71, 3.27, 50.79], [2.88, 0.69, 50.79], [6.89, 3.26, 50.68], [1.53, 0.68, 50.74], [4.24, 0.7, 50.73], [6.89, 3.27, 48.25], [1.14, 0.69, 48.3], [4.64, 0.69, 48.29], [2.89, 3.27, 48.29], [6.89, 0.69, 48.28], [1.54, 3.26, 48.29], [4.23, 3.28, 48.28], [6.89, 0.69, 45.8], [1.11, 3.27, 45.79], [4.67, 3.27, 45.79], [2.89, 0.69, 45.79], [6.89, 3.27, 45.79], [1.54, 0.65, 45.79], [4.23, 0.72, 45.79], [6.89, 3.27, 43.29], [1.11, 0.69, 43.29], [4.67, 0.69, 43.29], [2.89, 3.27, 43.29], [6.89, 0.69, 43.29], [1.54, 3.23, 43.29], [4.23, 3.3, 43.29], [6.89, 0.69, 40.79], [1.11, 3.27, 40.79], [4.67, 3.27, 40.79], [2.89, 0.69, 40.79], [6.89, 3.27, 40.79], [1.54, 0.65, 40.79], [4.23, 0.72, 40.79], [6.89, 3.27, 38.29], [1.11, 0.69, 38.29], [4.67, 0.69, 38.29], [2.89, 3.27, 38.29], [6.89, 0.69, 38.29], [1.54, 3.23, 38.29], [4.23, 3.3, 38.29], [6.89, 0.69, 35.79], [1.11, 3.27, 35.79], [4.67, 3.27, 35.79], [2.89, 0.69, 35.79], [6.89, 3.27, 35.79], [1.54, 0.65, 35.79], [4.23, 0.72, 35.79], [6.9, 3.25, 33.35], [1.12, 0.65, 33.28], [4.65, 0.68, 33.31], [2.89, 3.24, 33.33], [6.89, 0.69, 33.28], [1.55, 3.22, 33.32], [4.24, 3.26, 33.33], [6.87, 0.71, 30.9], [1.13, 3.26, 30.85], [4.66, 3.3, 30.84], [2.84, 0.68, 30.72], [6.9, 3.29, 30.97], [1.49, 0.64, 30.74], [4.19, 0.71, 30.84], [6.89, 5.85, 50.66], [1.06, 8.43, 50.79], [4.71, 8.43, 50.79], [2.88, 5.85, 50.79], [6.89, 8.42, 50.68], [1.53, 5.84, 50.74], [4.24, 5.86, 50.73], [6.89, 8.43, 48.25], [1.14, 5.85, 48.3], [4.64, 5.85, 48.29], [2.89, 8.43, 48.29], [6.89, 5.85, 48.28], [1.54, 8.42, 48.29], [4.23, 8.44, 48.28], [6.89, 5.85, 45.8], [1.11, 8.43, 45.79], [4.67, 8.43, 45.79], [2.89, 5.85, 45.79], [6.89, 8.43, 45.79], [1.54, 5.81, 45.79], [4.23, 5.88, 45.79], [6.89, 8.43, 43.29], [1.11, 5.85, 43.29], [4.67, 5.85, 43.29], [2.89, 8.43, 43.29], [6.89, 5.85, 43.29], [1.54, 8.39, 43.29], [4.23, 8.46, 43.29], [6.89, 5.85, 40.79], [1.11, 8.43, 40.79], [4.67, 8.43, 40.79], [2.89, 5.85, 40.79], [6.89, 8.43, 40.79], [1.54, 5.81, 40.79], [4.23, 5.88, 40.79], [6.89, 8.43, 38.29], [1.11, 5.85, 38.29], [4.67, 5.85, 38.29], [2.89, 8.43, 38.29], [6.89, 5.85, 38.29], [1.54, 8.39, 38.29], [4.23, 8.46, 38.29], [6.89, 5.85, 35.79], [1.11, 8.43, 35.79], [4.67, 8.43, 35.79], [2.89, 5.85, 35.79], [6.89, 8.43, 35.79], [1.54, 5.81, 35.79], [4.23, 5.88, 35.79], [6.9, 8.45, 33.27], [1.13, 5.87, 33.33], [4.65, 5.86, 33.34], [2.86, 8.43, 33.22], [6.89, 5.9, 33.32], [1.51, 8.43, 33.21], [4.21, 8.44, 33.25], [6.9, 5.83, 30.98], [1.03, 8.37, 30.49], [4.57, 8.41, 30.74], [2.89, 5.78, 30.88], [6.83, 8.59, 30.78], [1.54, 5.76, 30.92], [4.24, 5.78, 30.93]], "relaxed_positions_A": [[3.0, 4.75, 6.81], [1.0, 6.8, 7.5], [3.0, 1.93, 7.83], [1.0, 9.92, 8.36], [2.99, 4.75, 9.12], [3.0, 9.12, 9.27], [1.0, 3.42, 9.8], [3.0, 6.9, 10.08], [1.0, 1.11, 10.41], [0.99, 5.64, 10.68], [3.0, 0.4, 11.34], [1.0, 8.5, 12.09], [3.0, 3.33, 12.28], [1.0, 5.58, 13.05], [3.0, 0.45, 13.74], [3.0, 6.32, 13.98], [1.0, 1.73, 14.31], [3.0, 8.59, 14.67], [1.0, 4.0, 15.0], [1.0, 9.87, 15.24], [3.0, 4.74, 15.93], [1.0, 6.99, 16.7], [3.0, 1.83, 16.88], [1.0, 9.9, 17.64], [3.0, 4.71, 18.33], [3.0, 9.16, 18.57], [1.0, 3.43, 18.91], [3.0, 6.89, 19.26], [1.0, 1.16, 19.6], [1.0, 5.61, 19.84], [3.0, 0.42, 20.53], [1.0, 8.49, 21.29], [3.0, 3.33, 21.47], [1.0, 5.58, 22.23], [3.0, 0.45, 22.92], [3.0, 6.32, 23.17], [1.0, 1.73, 23.5], [3.0, 8.59, 23.86], [1.02, 3.95, 24.2], [0.99, 9.86, 24.45], [2.99, 4.72, 25.14], [0.91, 6.91, 25.88], [3.03, 1.76, 25.98], [0.97, 9.89, 26.98], [3.0, 4.6, 27.56], [3.01, 9.27, 27.71], [1.07, 3.23, 28.11], [2.92, 7.01, 28.27], [1.39, 0.84, 28.79], [1.07, 5.6, 28.88], [7.0, 4.75, 6.81], [5.0, 6.8, 7.5], [7.01, 1.93, 7.83], [5.0, 9.92, 8.36], [6.99, 4.75, 9.12], [7.0, 9.12, 9.27], [5.01, 3.42, 9.8], [7.0, 6.9, 10.08], [5.0, 1.11, 10.41], [4.99, 5.64, 10.68], [7.0, 0.4, 11.34], [5.0, 8.5, 12.09], [7.01, 3.33, 12.28], [5.0, 5.58, 13.05], [7.01, 0.45, 13.74], [7.01, 6.32, 13.98], [5.0, 1.73, 14.31], [7.01, 8.59, 14.67], [5.0, 4.0, 15.0], [5.0, 9.87, 15.24], [7.01, 4.74, 15.93], [5.0, 6.99, 16.7], [7.01, 1.83, 16.88], [5.0, 9.9, 17.64], [7.01, 4.71, 18.33], [7.01, 9.16, 18.57], [5.0, 3.43, 18.91], [7.01, 6.89, 19.26], [5.0, 1.16, 19.6], [5.0, 5.61, 19.84], [7.01, 0.42, 20.53], [5.0, 8.49, 21.29], [7.01, 3.33, 21.47], [5.0, 5.58, 22.23], [7.01, 0.45, 22.92], [7.01, 6.32, 23.17], [5.0, 1.73, 23.5], [7.01, 8.59, 23.86], [4.96, 3.98, 24.18], [5.01, 9.79, 24.18], [6.99, 4.7, 24.94], [5.05, 6.94, 25.89], [6.98, 1.89, 26.15], [5.16, 9.8, 27.34], [6.93, 3.42, 29.07], [6.55, 8.67, 28.84], [4.83, 3.21, 28.11], [6.97, 6.41, 28.26], [4.44, 0.91, 28.89], [4.82, 5.8, 28.92], [6.9, 0.69, 50.69], [1.07, 3.27, 50.82], [4.72, 3.27, 50.82], [2.89, 0.69, 50.83], [6.9, 3.26, 50.71], [1.54, 0.68, 50.77], [4.24, 0.7, 50.77], [6.9, 3.27, 48.28], [1.15, 0.69, 48.33], [4.65, 0.69, 48.33], [2.9, 3.27, 48.33], [6.9, 0.69, 48.31], [1.55, 3.26, 48.32], [4.24, 3.28, 48.31], [6.9, 0.69, 45.83], [1.12, 3.27, 45.83], [4.67, 3.27, 45.83], [2.9, 0.69, 45.83], [6.9, 3.27, 45.82], [1.55, 0.65, 45.82], [4.24, 0.72, 45.82], [6.9, 3.27, 43.32], [1.12, 0.69, 43.32], [4.67, 0.69, 43.32], [2.9, 3.27, 43.32], [6.9, 0.69, 43.32], [1.55, 3.23, 43.32], [4.24, 3.3, 43.32], [6.9, 0.69, 40.82], [1.12, 3.27, 40.82], [4.67, 3.27, 40.82], [2.9, 0.69, 40.82], [6.9, 3.27, 40.82], [1.55, 0.65, 40.82], [4.24, 0.72, 40.82], [6.9, 3.27, 38.32], [1.12, 0.69, 38.32], [4.67, 0.69, 38.32], [2.9, 3.27, 38.32], [6.9, 0.69, 38.32], [1.55, 3.23, 38.32], [4.24, 3.3, 38.32], [6.9, 0.69, 35.82], [1.12, 3.27, 35.82], [4.67, 3.27, 35.82], [2.9, 0.69, 35.82], [6.9, 3.27, 35.82], [1.55, 0.65, 35.82], [4.24, 0.72, 35.82], [6.91, 3.25, 33.37], [1.13, 0.64, 33.31], [4.66, 0.68, 33.34], [2.9, 3.24, 33.36], [6.9, 0.69, 33.31], [1.56, 3.21, 33.35], [4.25, 3.26, 33.37], [6.88, 0.7, 30.92], [1.14, 3.26, 30.87], [4.66, 3.3, 30.86], [2.85, 0.69, 30.76], [6.91, 3.29, 31.0], [1.49, 0.65, 30.79], [4.19, 0.73, 30.89], [6.9, 5.85, 50.69], [1.07, 8.43, 50.82], [4.72, 8.43, 50.82], [2.89, 5.85, 50.83], [6.9, 8.42, 50.71], [1.54, 5.84, 50.77], [4.24, 5.86, 50.77], [6.9, 8.43, 48.28], [1.15, 5.85, 48.33], [4.65, 5.85, 48.33], [2.9, 8.43, 48.33], [6.9, 5.85, 48.31], [1.55, 8.42, 48.32], [4.24, 8.44, 48.31], [6.9, 5.85, 45.83], [1.12, 8.43, 45.83], [4.67, 8.43, 45.83], [2.9, 5.85, 45.83], [6.9, 8.43, 45.82], [1.55, 5.81, 45.82], [4.24, 5.88, 45.82], [6.9, 8.43, 43.32], [1.12, 5.85, 43.32], [4.67, 5.85, 43.32], [2.9, 8.43, 43.32], [6.9, 5.85, 43.32], [1.55, 8.39, 43.32], [4.24, 8.46, 43.32], [6.9, 5.85, 40.82], [1.12, 8.43, 40.82], [4.67, 8.43, 40.82], [2.9, 5.85, 40.82], [6.9, 8.43, 40.82], [1.55, 5.81, 40.82], [4.24, 5.88, 40.82], [6.9, 8.43, 38.32], [1.12, 5.85, 38.32], [4.67, 5.85, 38.32], [2.9, 8.43, 38.32], [6.9, 5.85, 38.32], [1.55, 8.39, 38.32], [4.24, 8.46, 38.32], [6.9, 5.85, 35.82], [1.12, 8.43, 35.82], [4.67, 8.43, 35.82], [2.9, 5.85, 35.82], [6.9, 8.43, 35.82], [1.55, 5.81, 35.82], [4.24, 5.88, 35.82], [6.9, 8.45, 33.29], [1.14, 5.87, 33.35], [4.66, 5.86, 33.37], [2.87, 8.43, 33.27], [6.9, 5.89, 33.35], [1.52, 8.42, 33.26], [4.22, 8.44, 33.29], [6.89, 5.83, 31.0], [1.03, 8.36, 30.47], [4.56, 8.41, 30.75], [2.89, 5.78, 30.91], [6.82, 8.59, 30.82], [1.54, 5.77, 30.96], [4.25, 5.78, 30.97]], "largest_force_eV_per_A": 0.076}, "notes_on_the_results": {"warnings": ["The joined cell has rearranged, moving an atom of Cu in BaCu₂S₂ by 2.0 Å, and another search could end elsewhere.", "The crystals have begun to react or mix, and the values include that. These atoms have lost at least half of their shortest bonds to their own crystal, and are bonded to the other: 1 Cu of BaCu₂S₂ (from S to N)."]}, "run_times": ["structure search with the learned potential PET-MAD and D3 (226 atoms): 1,094 s on 16 vCPUs (AMD EPYC).", "r²SCAN+rVV10 potentials and edges of a bulk crystal in our DFT code, 2 runs (7 to 20 atoms): 4 to 8 s each on 16 vCPUs (AMD EPYC).", "HSE06 band edges of a bulk crystal in our DFT code (20 atoms): 9 s on 60 vCPUs (AMD EPYC).", "HSE06 band edges of a bulk crystal in our DFT code (7 atoms): 16 s on 16 vCPUs (Intel Xeon).", "r²SCAN+rVV10 relaxation of a slab in our DFT code, 7 runs (100 to 226 atoms): 77 to 2,375 s each on 16 vCPUs (AMD EPYC, Intel Xeon).", "r²SCAN+rVV10 single point of a slab in our DFT code, 7 runs (100 to 226 atoms): 72 to 687 s each on 16 vCPUs (AMD EPYC)."]}